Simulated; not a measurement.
{"formula": "CsBeI3", "space_group": "C2/m", "property": "orbital make-up of the electronic states", "method": {"name": "r²SCAN+rVV10, with Löwdin's projections of the states", "program": "our DFT code", "known_error": "In our tests on 61 crystals, our DFT code and VASP agreed within 0.05 eV on a centre and 1 point on a share nine times in ten, but another choice of orbitals often changes a share by 10 to 60% of itself, and typically moves a centre by 0.1 eV, or by 0.3 for an early metal's d and 0.7 for a metal's p."}, "notes": ["Our DFT code projects the states on free atoms' orbitals, made orthogonal by Löwdin's method, and our own script averages over energy, so counts and shares are approximate.", "A shell's centre is the mean energy of the middle 80% of its filled states, over all its element's atoms, and its marks are the means around their 10% and 90% points. Its count includes its share of the bonds, so a formally empty shell has one too.", "Energies are from the valence-band top, and states are counted down to −17 eV. A shell may have gaps between its marks, so its centre is a mean and needn't be a level. Weight in a distant band can pull a mark far out, and the centre too.", "The shares of the highest filled and the lowest empty state are means over any states that are degenerate with them. Those within 0.3 eV can differ, since a flatter band nearby can outweigh that state.", "The empty d shell of Cs isn't projected on, so the other atoms' shares take in part of that weight.", "These states are calculated without spin–orbit coupling, which would split Cs 5p and I 5p.", "The remaining notes are on the crystal's structure and ground state.", "The gap of a halide in r²SCAN+rVV10 is typically 25 to 35% too narrow, by our tests.", "With spin–orbit coupling a gap in r²SCAN+rVV10 is usually too narrow, so it needn't be nearer the real one than the gap without."], "caution": "Some of these results are doubtful; see the notes after them.", "structure": {"cell": {"a": 12.419, "b": 10.343, "c": 6.156, "beta": 92.19}, "sites": [["Cs", "4i", 0.1691, 0, 0.74], ["Be", "4g", 0, 0.3463, 0], ["I", "4i", 0.3952, 0, 0.213], ["I", "8j", 0.114, 0.2189, 0.2344]], "relaxed_in": "r²SCAN+rVV10", "starting_structure": "a guess, made by putting other elements into another crystal's structure, and relaxing or resizing it with learned potentials"}, "values": {"filled_shells": {"Cs 5p": {"electrons_per_atom": 6.0, "centre_eV": -7.33, "lower_mark_eV": -7.4, "upper_mark_eV": -7.3}, "I 5p": {"electrons_per_atom": 5.3, "centre_eV": -1.31, "lower_mark_eV": -3.3, "upper_mark_eV": -0.3}}, "shares_within_0.3_eV_of_the_valence_band_top_percent": {"I 5p": 98, "the rest": 2}, "shares_within_0.3_eV_of_the_conduction_band_bottom_percent": {"I 5p": 14, "the rest": 86}, "shares_of_the_highest_filled_state_percent": {"I 5p": 99, "the rest": 1}, "shares_of_the_lowest_empty_state_percent": {"I 5p": 13, "the rest": 87}}, "ground_state": {"method": "r²SCAN+rVV10", "program": "our DFT code", "energy_above_hull_meV_per_atom": 0, "magnetic_order": "none"}, "notes_on_the_results": {"notes": ["The highest energy at which Cs 5p holds most of the states is −7.24 eV, and the next band begins 3.10 eV above that.", "The rest of the states lies in shells that aren't named, such as most elements' outer s, or in no orbital, as between the atoms. At the conduction-band bottom it is so large that the named shells are a poor description. Most metals' empty p shells aren't projected on, so their neighbours' counts and shares take in part of that weight."]}, "run_times": {"this_property": ["Our DFT code, r²SCAN+rVV10 single point with density of states (10 atoms, 4×4×4 k-mesh, 441-point k-mesh for the density of states): 18 s on 16 vCPUs (AMD EPYC)."]}}